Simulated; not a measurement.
{"series": "Local modes of N_O–v_Al in θ-Al₂O₃, by charge", "what_changes": "the charge", "about": "These values are gathered from the members' own records, and the series may have further members that aren't given here. A pair of members is compared in the methods that have both. The methods disagree on it if two put it in opposite orders, each by more than any stated margin, and it's otherwise too close to tell if one is within that margin. Signs are counted likewise. A percentage is null where the mean size is within the margin. Agreement between methods doesn't show that they're right.", "quantities": [{"quantity": "the harmonic wavenumber of the highest local vibrational mode of the defect's light atoms and their neighbours, in cm⁻¹", "methods_and_checks": ["Plane-wave PAW DFT in VASP, by finite displacements, in cells of 64 to 224 sites. Each method relaxes the defect itself, on one fixed lattice. A mode counts as local only outside the host's phonon bands, so a defect with none may still vibrate faster than one whose mode lies in a gap between them. Another method's value is for the mode that is highest in r²SCAN, though it may not be that method's own highest. It's r²SCAN's value times their ratio, which may be from a smaller cell or fewer k-points. A small v is a vacancy. For modes of heavier atoms, r²SCAN passed a check against 45 measured lines in semiconductors, with none in an oxide. It found no mode for one. Its harmonic values of the rest were 2.0% off on average and 9% at worst, and its changes between defects in one host were 8% off, with the right sign in 269 of the 270 that were over 3%. HSE06 was about 2% off, and PBEsol and RPBE 3 to 4% too low."], "members": [{"member": "0", "note": "In r²SCAN it lies 43% above the host's phonon bands. The light atom with the largest share is N (54%), which is nearest to O at 1.28 Å.", "r²SCAN": 1363.0, "HSE06": 1453.0, "RPBE": 1324.0}, {"member": "+3", "note": "In r²SCAN it lies 19% above the host's phonon bands. The light atom with the largest share is N (71%), which is nearest to O at 1.33 Å and O at 1.33 Å. Its name may not fit its structure.", "r²SCAN": 1136.0, "HSE06": 1231.0, "PBEsol": 1127.0, "RPBE": 1086.0}, {"member": "+4", "note": "In r²SCAN it lies 50% above the host's phonon bands. The light atom with the largest share is N (71%), which is nearest to O at 1.25 Å and O at 1.25 Å. Its form may be metastable in r²SCAN. Its name may not fit its structure.", "r²SCAN": 1430.0, "HSE06": 1513.0, "PBEsol": 1407.0, "RPBE": 1370.0}], "agreement": {"margin": 10.0, "all methods": {"on_each_member's_sign": {"agree": 3, "disagree": 0}, "on_each_pair's_order": {"agree": 3, "disagree": 0}}, "HSE06 against r²SCAN": {"on_each_member's_sign": {"agree": 3, "disagree": 0}, "on_each_pair's_order": {"agree": 3, "disagree": 0}, "mean_difference": 89.3, "mean_absolute_difference_as_percent_of_the_mean_size": 6.8, "mean_absolute_difference_in_changes_between_members_as_percent_of_their_mean_size": 4.1}, "RPBE against r²SCAN": {"on_each_member's_sign": {"agree": 3, "disagree": 0}, "on_each_pair's_order": {"agree": 3, "disagree": 0}, "mean_difference": -49.7, "mean_absolute_difference_as_percent_of_the_mean_size": 3.8, "mean_absolute_difference_in_changes_between_members_as_percent_of_their_mean_size": 7.1}, "PBEsol against r²SCAN": {"on_each_member's_sign": {"agree": 2, "disagree": 0}, "on_each_pair's_order": {"agree": 1, "disagree": 0}, "mean_difference": -16.0, "mean_absolute_difference_as_percent_of_the_mean_size": 1.2, "mean_absolute_difference_in_changes_between_members_as_percent_of_their_mean_size": 4.8}}}]}